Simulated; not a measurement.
{"property": "ideal tensile strength", "host": "Ni3Sn4", "host_structure": "Ni3Sn4-type", "load": "tension along [1 0 0]", "series": ["Ideal strengths of Ni3Sn4-type Ni3Sn4", "The ideal strength of Ni3Sn4-type crystals in tension along [1 0 0]"], "definition": "The crystal is stretched along [1 0 0], which is z, with its atoms and the other five stresses relaxed. The x axis is along [0 1 0]. The ideal strength is the first peak of the true stress against the engineering strain, along a path that keeps the cell's periodicity and the symmetry that the load leaves. It is an upper bound for a crystal with no defects, and real ones usually fail far below it.", "method": "r²SCAN, PBEsol and RPBE each relaxed the crystal and followed its own path, in VASP 6.6.1 (a patched build), in a cell of 7 atoms with 768 k-points and Methfessel–Paxton smearing of 0.2 eV. All values are from plane waves to 600 eV and the PAW datasets Ni_sv_GW and Sn_d_GW. Stresses were corrected for the basis's Pulay stress. An optimiser of ours relaxed whatever the load's symmetry leaves free, until what was left should change the stress by about 1% or 0.02 GPa, though a point, even the peak, can be some 6% high where the crystal is about to give way. The highest point was then nudged, within that symmetry, and relaxed again more tightly. A fall of under 2% or 0.12 GPa isn't counted as a peak. The peak is the highest calculated point, so its strain can be off by half a step, and its stress can be about 2% low. The runs had no spin, and at the highest stress a start from parallel moments found no lower state. r²SCAN's path was tested near its highest stress, and further back if it was unstable there. The test took the phonons by finite displacements (Phonopy), at the 3 wavevectors of a supercell of 21 atoms with 120 k-points, and long waves in every direction from the elastic constants under that stress. It misses instabilities at other wavevectors, and any that has healed by that strain. Wavevectors are in the conventional cell's reciprocal vectors. There is no spin–orbit coupling, zero-point motion or temperature.", "known_errors": "On the cases calculated so far, the main method missed its check against published measurements, most of them taken from abstracts or at second hand: the limit in tension should be at least the strength of the best whiskers, nanowires and sheets, and was 2.4 times that at the median of 31 axes. But it was over 10% below in 5, mostly fcc metals along [1 1 0], whose measurements are themselves doubtful. Over all, the order was right in 84% of the pairs whose measurements differ by over 30%. In a sample of cases, a finer k-mesh with less smearing moved most peaks by under 1%, but several metals' by up to 7%. Where a curve pauses, the mesh can also decide whether that pause counts as the first peak, and so change the value severalfold. Single points in a second code, our DFT code, on the same structures gave most peak stresses within 2%, and all over 1 GPa within 6%. A metal's first slope is less certain than its peak. ", "peak_stress_GPa": {"r2SCAN": 12.4, "PBEsol": 12.1, "RPBE": 9.26}, "agreement": "The methods span 3.14 GPa, or 28% of their mean size.", "strain_at_the_peak_percent": {"r2SCAN": 13.1, "PBEsol": 12.0, "RPBE": 12.1}, "how_the_path_ends": {"r2SCAN, PBEsol and RPBE": "The stress passes through a smooth peak."}, "earlier_instability": "In r²SCAN no tested phonon or long wave is clearly unstable at a strain of 12.5%, where the stress is 99% of its highest.", "peak_stress_over_modulus_under_this_load_r2SCAN": 0.082, "unstrained_crystal": {"space_group": "C2/m (12)", "conventional_cell_to_which_the_indices_refer": {"r2SCAN": {"a_ang": 12.177, "b_ang": 4.063, "c_ang": 5.204, "beta": 105.11}, "PBEsol": {"a_ang": 12.111, "b_ang": 4.037, "c_ang": 5.188, "beta": 105.26}, "RPBE": {"a_ang": 12.414, "b_ang": 4.141, "c_ang": 5.32, "beta": 105.04}}, "modulus_under_this_load_from_the_elastic_constants_r2SCAN_GPa": 152, "the_same_from_a_parabola_through_the_path's_first_three_points_r2SCAN_GPa": 149, "structure_r2SCAN": {"cell_ang": [[-2.032, 0.0, 6.088], [2.032, 0.0, 6.088], [0.0, 5.024, -1.356]], "atoms_ang": ["Ni 0.000 0.000 0.000", "Ni 0.000 1.690 2.165", "Ni 0.000 3.334 8.655", "Sn 0.000 3.449 4.274", "Sn 0.000 1.575 6.546", "Sn 0.000 4.082 0.996", "Sn 0.000 0.942 9.825"]}}, "path_r2SCAN": {"columns": ["strain_percent", "stress_GPa", "energy_meV_per_atom", "volume_change_percent", "strain_along_x_percent", "strain_along_y_percent", "the_Ni–Sn_bond_that_stretches_most_ang"], "rows": ["0.0 | 0.01 | 0.0 | 0.0 | 0.0 | 0.0 | 2.746", "1.0 | 1.46 | 0.8 | 0.5 | -0.3 | -0.2 | 2.76", "2.5 | 3.51 | 4.9 | 1.2 | -0.8 | -0.4 | 2.786", "5.0 | 6.67 | 18.8 | 2.5 | -1.7 | -0.6 | 2.842", "7.5 | 9.34 | 40.4 | 3.9 | -2.6 | -0.8 | 2.911", "10.0 | 11.3 | 67.9 | 5.3 | -3.7 | -0.7 | 3.014", "12.5 | 12.3 | 99.0 | 6.5 | -4.9 | -0.4 | 3.151", "13.1 | 12.4 | 107.3 | 6.9 | -5.4 | -0.2 | 3.199", "13.8 | 12.4 | 115.2 | 7.1 | -6.0 | 0.2 | 3.249", "14.1 | 11.9 | 119.1 | 7.1 | -6.9 | 0.9 | 3.292", "14.4 | 8.99 | 121.9 | 6.3 | -10.9 | 4.3 | 3.414", "15.0 | 8.56 | 127.5 | 6.3 | -12.2 | 5.2 | 3.459"]}, "tests_of_stability_r2SCAN": {"columns": ["strain_percent", "lowest_phonon", "stiffness_of_the_softest_long_wave_GPa"], "rows": ["12.5 | 0.55 THz at q = (1, 0.333, 0) | 6.8"]}, "path_PBEsol_strain_percent_and_stress_GPa": "0.0 0.0; 1.0 1.47; 2.5 3.48; 5.0 6.55; 7.5 9.18; 10.0 11.1; 12.0 12.1; 12.5 12.1; 13.1 12.0; 13.8 8.93; 15.0 8.39", "path_RPBE_strain_percent_and_stress_GPa": "0.0 0.02; 1.0 1.17; 2.5 2.76; 5.0 5.15; 7.5 7.22; 10.0 8.72; 11.2 9.07; 12.1 9.26; 12.5 9.19; 13.1 8.91; 13.8 6.73; 15.0 6.71", "at_the_highest_stress_r2SCAN": {"space_group": "C2/m (12)", "stresses_xx_yy_zz_yz_xz_xy_GPa_tension_positive": [-0.02, 0.02, 12.4, 0.01, 0.0, 0.0], "bonds_in_the_cell_with_their_lengths_unstrained_and_here_ang": ["2 Ni–Sn: 2.75 to 3.20", "2 Ni–Ni: 2.75 to 3.05", "2 Ni–Sn: 2.53 to 2.71", "4 Ni–Sn: 2.67 to 2.75", "1 Sn–Sn: 2.95 to 3.00", "4 Ni–Sn: 2.66 to 2.67", "2 Ni–Ni: 2.64 to 2.64", "4 Ni–Sn: 2.61 to 2.58", "2 Ni–Sn: 2.64 to 2.60", "2 Ni–Sn: 2.66 to 2.60"], "structure": {"cell_ang": [[-1.923, 0.0, 6.889], [1.923, 0.0, 6.889], [0.0, 5.014, -0.988]], "atoms_ang": ["Ni 0.000 0.000 0.000", "Ni 0.000 1.706 2.532", "Ni 0.000 3.308 10.256", "Sn 0.000 3.441 5.220", "Sn 0.000 1.573 7.569", "Sn 0.000 4.121 1.571", "Sn 0.000 0.892 11.218"]}}, "run_times": ["r²SCAN relaxation of the crystal, in VASP (7 atoms): 3,149 s on 32 vCPUs (Intel Xeon).", "r²SCAN relaxations along the path, in VASP, 8 runs (7 atoms): 1,285 to 3,950 s each on 32 vCPUs (AMD EPYC, Intel Xeon).", "r²SCAN single point at the peak, and a trial of moments, in VASP (7 atoms): 1,698 s on 32 vCPUs (AMD EPYC).", "r²SCAN phonons and stiffness of the unstrained crystal, in VASP (21 atoms): 20,526 s on 32 vCPUs (Intel Xeon).", "r²SCAN phonons and stiffness of the strained crystal, in VASP (21 atoms): 20,287 s on 32 vCPUs (AMD EPYC).", "PBEsol relaxation of the crystal, in VASP (7 atoms): 519 s on 32 vCPUs (AMD EPYC).", "PBEsol relaxations along the path, in VASP, 3 runs (7 atoms): 1,263 to 2,290 s each on 32 vCPUs (AMD EPYC).", "RPBE relaxation of the crystal, in VASP (7 atoms): 741 s on 32 vCPUs (AMD EPYC).", "RPBE relaxations along the path, in VASP, 4 runs (7 atoms): 1,272 to 2,389 s each on 32 vCPUs (AMD EPYC)."]}